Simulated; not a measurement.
{"material": "P4mm PbTiO₃(100) on P4/nmm LaSF(001)", "family": "junctions of semiconductors and insulators", "design": {"substrate": "LaSF", "film": "PbTiO3", "fit": 1}, "method": "One abrupt interface between two stoichiometric slabs in vacuum, at 0 K, with the film strained to the substrate. Indices are on the axes of each space group's standard setting. Each crystal was relaxed beforehand in r²SCAN+rVV10 in VASP. The learned potential PET-MAD ranked its faces and endings, and with D3 chose the arrangement, and but for magnetic metals and some other magnets set the film's thinning and inner displacements and each slab's far face, which DFT holds as they are. r²SCAN+rVV10 in our DFT code (PAW, 480 eV, dipole correction) relaxed up to 6 Å on each side of the interface, and the same atoms of each slab alone, for up to three pairs of endings. The values are those of the pair with the highest work of separation less the cost of its two cuts, which is the potential's less what the bare slabs gain in DFT. Band edges are those of the unstrained bulk crystals in HSE06, plus any spin–orbit shift from r²SCAN in VASP, lined up by the atoms' potentials in each slab's middle, and followed to the interface along any field there.", "check_against_measurements": {"summary": "The valence offsets were compared with published measurements on 103 pairs, whatever face was measured, and the conduction offsets on 40, many of them derived from measured gaps. They were 0.91 and 0.93 eV off (root mean square). Half of the valence offsets were within 0.38 eV, but 19 missed by over 1 eV, and the worst by 3.9 eV. Sorted afterwards, those with a face that is said to be made neutral by a partly filled plane, or with a warning of a field, did no better than predicting no change, and those with a gap of over 6 eV were about 1.2 eV off. The work and the dipole are unchecked. About a fifth of the library was added after this comparison: most of its magnets, ordered alloys and semimetals, every crystal of over 24 atoms, and those with Pr, Nd or a noble gas.", "properties": {"valence offset": {"bar": "missed, with a mean error in a change of 0.92 eV, against a bar of 0.35 and 1.76 for predicting no change", "least_change_taken_as_resolved": "0.95 eV"}, "conduction offset": {"bar": "missed, with a mean error in a change of 0.70 eV, against a bar of 0.35 and 1.42 for predicting no change", "least_change_taken_as_resolved": "0.95 eV"}}}, "warnings": ["Nothing tests how far the two crystals would react in time, or whether this interface could be grown. Other faces, endings or oxygen contents can give very different values."], "caution": "Some of these results are doubtful; see the notes after them.", "substrate": {"formula": "LaSF", "space_group": "P4/nmm", "lattice_lengths_A": [4.039, 4.039, 6.932], "face": "(001)", "cells_in_the_ending": 1, "outer_planes_before_relaxing": "S, La at 0.8 Å, F₂ at 2.4 Å", "on_the_relaxed_bare_face": "each element's outermost atom lies at a depth of 0.0 Å for S, 0.9 Å for La and 2.5 Å for F", "hse06_gap_eV": 2.35, "r2scan_rvv10_gap_without_spin_orbit_coupling_eV": 1.82, "spin_orbit_coupling_included": true, "bare_ionisation_energy_eV": 7.01, "bare_electron_affinity_eV": 4.66}, "film": {"formula": "PbTiO3", "space_group": "P4mm", "lattice_lengths_A": [3.895, 3.895, 4.133], "face": "(100)", "cells_in_the_ending": 1, "outer_planes_before_relaxing": "TiO₂, PbO at 1.9 Å", "on_the_relaxed_bare_face": "each element's outermost atom lies at a depth of 0.0 Å for O, 0.1 Å for Ti and 1.8 Å for Pb", "note": "The lattice lengths are the unstrained crystal's, and the bare levels the strained film's.", "hse06_gap_eV": 2.86, "r2scan_rvv10_gap_without_spin_orbit_coupling_eV": 2.0, "spin_orbit_coupling_included": true, "bare_ionisation_energy_eV": 6.09, "bare_electron_affinity_eV": 3.23}, "fit": "1 cell of PbTiO₃(100) on 1 of LaSF(001), with [001] along [100], in 16.3 Å² and 43 atoms; the film is strained by +3.7% and −2.3% in the plane and −0.6% along its normal", "values": {"valence_offset_eV": 0.73, "conduction_offset_eV": 1.24, "work_of_separation_J_per_m2": 1.05, "shortest_distance_across_A": 2.54, "interface_dipole_eV": -0.19, "alignment": "staggered (type II), with the lower conduction edge in LaSF and the higher valence edge in PbTiO₃"}, "standard_errors": {}, "definitions": {"valence_offset_eV": "The film's valence edge less the substrate's.", "conduction_offset_eV": "The film's conduction edge less the substrate's.", "work_of_separation_J_per_m2": "The energy to part the interface into two relaxed slabs, with the film still strained.", "shortest_distance_across_A": "The shortest distance between an atom of the substrate and one of the film.", "interface_dipole_eV": "How far joining raises the film's levels against the substrate's, from where a common vacuum level puts them."}, "search": ["the learned potential PET-MAD, with D3's dispersion, relaxed 32 placings of 2 pairs of endings, and has a work of separation of 1.17 J/m² for this one", "LaSF ends, before relaxing and in one cell of its face, in S, La at 0.8 Å, F₂ at 2.4 Å", "PbTiO₃ ends, before relaxing and in one cell of its face, in TiO₂, PbO at 1.9 Å"], "other_endings": ["in the same DFT with PbTiO₃ ending in PbO, TiO₂ at 1.9 Å, which ranks 0.60 J/m² behind: valence offset +1.31 eV, conduction offset +1.82 eV, dipole −0.40 eV and work of separation 0.46 J/m², with a bare ionisation energy of 5.30 eV for PbTiO₃ and Pb–S nearest across (its joined cell's furthest atom, of Pb, moved 0.21 Å; less sure, for a slab that may have changed form)"], "bonding": "shortest distance across 2.54 Å (Ti–S, the film's atom first); contacts within 1.17 times their covalent radii and 0.7 Å of both atoms' shortest: Ti–S 6.1 per nm² at 2.54 Å", "structure": {"cell_A": [[4.039, 0.0, 0.0], [0.0, 4.039, 0.0], [0.0, 0.0, 51.84]], "symbols": "S La F F La S S La F F La S S La F F La S Pb O Ti O O Pb O Ti O O Pb O Ti O O Pb O Ti O O Pb O Ti O O", "substrate_atoms": 18, "positions_from_the_learned_potential_A": [[2.02, 0.0, 6.66], [0.0, 2.01, 7.56], [0.01, 4.03, 9.17], [2.02, 2.02, 9.17], [2.02, 4.04, 10.78], [0.0, 2.02, 11.6], [2.02, 0.0, 13.71], [0.0, 2.02, 14.53], [0.0, 0.0, 16.12], [2.02, 2.02, 16.12], [2.02, 0.0, 17.71], [0.0, 2.02, 18.54], [2.02, 0.0, 20.64], [0.0, 2.02, 21.44], [0.0, 4.03, 23.07], [2.02, 2.02, 23.07], [2.02, 4.03, 24.66], [0.01, 2.02, 25.38], [1.64, 0.39, 45.12], [0.06, 1.99, 45.18], [3.86, 2.21, 43.35], [2.03, 1.96, 43.32], [0.07, 0.01, 43.32], [1.73, 0.31, 41.32], [0.06, 1.98, 41.35], [3.85, 2.22, 39.43], [2.04, 1.98, 39.43], [0.03, 0.0, 39.43], [1.73, 0.28, 37.5], [0.06, 2.0, 37.5], [3.85, 2.22, 35.56], [2.04, 1.98, 35.56], [0.03, 0.0, 35.56], [1.73, 0.28, 33.62], [0.06, 2.0, 33.62], [3.84, 2.23, 31.7], [2.04, 2.03, 31.71], [0.02, 0.01, 31.71], [1.75, 0.26, 29.65], [0.04, 2.01, 29.78], [3.83, 2.24, 27.92], [2.03, 2.06, 27.86], [4.02, 0.01, 27.87]], "relaxed_positions_A": [[2.02, 0.0, 6.66], [0.0, 2.01, 7.56], [0.01, 4.03, 9.17], [2.02, 2.02, 9.17], [2.02, 4.04, 10.78], [0.0, 2.02, 11.6], [2.02, 0.0, 13.71], [0.0, 2.02, 14.53], [0.0, 0.0, 16.12], [2.02, 2.02, 16.12], [2.02, 0.0, 17.71], [0.0, 2.02, 18.54], [2.02, 0.0, 20.64], [0.0, 2.02, 21.47], [0.0, 4.04, 23.06], [2.02, 2.02, 23.06], [2.03, 4.03, 24.7], [0.01, 2.01, 25.33], [1.63, 0.4, 45.05], [0.05, 1.99, 45.11], [3.86, 2.21, 43.29], [2.02, 1.97, 43.26], [0.06, 0.02, 43.26], [1.73, 0.31, 41.26], [0.05, 1.99, 41.29], [3.85, 2.22, 39.37], [2.03, 1.99, 39.37], [0.02, 0.01, 39.37], [1.72, 0.28, 37.43], [0.05, 2.0, 37.43], [3.85, 2.22, 35.49], [2.03, 1.99, 35.5], [0.02, 0.01, 35.5], [1.72, 0.28, 33.56], [0.05, 2.0, 33.56], [3.84, 2.23, 31.65], [2.03, 2.03, 31.63], [0.01, 0.01, 31.63], [1.75, 0.27, 29.61], [0.04, 2.0, 29.7], [3.83, 2.24, 27.84], [2.02, 2.07, 27.76], [4.01, 0.01, 27.76]], "largest_force_eV_per_A": 0.055}, "notes_on_the_results": {"warnings": ["In the joined cell, through much of the slab of PbTiO₃, some distances between neighbours have changed by about 0.3 Å beyond any strain, so it may no longer have the structure that is named."]}, "run_times": ["structure search with the learned potential PET-MAD and D3 (43 atoms): 153 s on 16 vCPUs (AMD EPYC).", "r²SCAN+rVV10 potentials and edges of a bulk crystal in our DFT code, 2 runs (5 to 6 atoms): 4 to 9 s each on 16 vCPUs (AMD EPYC, Intel Xeon).", "HSE06 band edges of a bulk crystal in our DFT code, 2 runs (5 to 6 atoms): 10 to 19 s each on 16 vCPUs (AMD EPYC, Intel Xeon).", "r²SCAN+rVV10 relaxation of a slab in our DFT code, 5 runs (18 to 43 atoms): 15 to 105 s each on 16 vCPUs (AMD EPYC, Intel Xeon).", "r²SCAN+rVV10 single point of a slab in our DFT code, 5 runs (18 to 43 atoms): 9 to 43 s each on 16 vCPUs (AMD EPYC, Intel Xeon)."]}